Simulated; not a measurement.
{"formula": "SrTi2O5", "space_group": "C2", "property": "surface energy and band edges", "of": {"face": "(0 1 0)", "terminations": ["2 Ti, with Sr3Ti4O15 at 0.11 Å beneath it as cut", "Sr3Ti4O15, with 2 Ti at 0.11 Å beneath it as cut"]}, "method": {"name": "r²SCAN on a slab", "program": "dft"}, "notes": ["The cut breaks 13.2 Sr–O (2.52 to 3.07 Å) and 7.9 Ti–O (1.80 to 2.06 Å) bonds per nm², for the two new faces together.", "The slab's two sides differ, so its energy and stress are their means, and any pair of numbers is in the order of the terminations.", "The slab is bare and stoichiometric. A learned potential (PET-OMat) chose its cut.", "The remaining notes are on the crystal's structure and ground state.", "The gap in r²SCAN is typically 20 to 30% too narrow, by our tests."], "caution": "Some of these results are doubtful; see the notes after them.", "values": {"mean_surface_energy_J_per_m2": null, "ionisation_energy_eV": null, "electron_affinity_eV": null}, "structure": {"cell": {"a": 16.694, "b": 3.867, "c": 9.293, "beta": 102.14}, "sites": [["Sr", "2a", 0, 0, 0], ["Sr", "4c", 0.1409, 0.0014, 0.5013], ["Ti", "4c", 0.0384, 0.5237, 0.7088], ["Ti", "4c", 0.162, 0.4955, 0.1957], ["Ti", "4c", 0.2068, 0.4926, 0.8715], ["O", "2b", 0, 0.4898, 0.5], ["O", "4c", 0.0356, 0.9899, 0.7093], ["O", "4c", 0.0512, 0.4913, 0.1911], ["O", "4c", 0.1095, 0.4956, 0.9291], ["O", "4c", 0.154, 0.4966, 0.6804], ["O", "4c", 0.1725, 0.9949, 0.1638], ["O", "4c", 0.202, 0.498, 0.3851], ["O", "4c", 0.2356, 0.9942, 0.8964]], "relaxed_in": "r²SCAN", "starting_structure": "a guess, made by putting other elements into another crystal's structure, and relaxing or resizing it with learned potentials", "slab": {"atoms": 216, "thickness_A": 17.4, "surface_cell": {"a": 9.29, "b": 16.69, "gamma": 77.9}}}, "ground_state": {"method": "r²SCAN", "program": "dft", "energy_above_hull_meV_per_atom": 11, "magnetic_order": "none"}, "notes_on_the_results": {"notes": ["As cut, the slab has an electric field inside, from a polar cut or from charge that passes between its sides, and it wasn't relaxed. Another termination of this face needn't have one. Such a field tilts a slab's levels, and makes its energy depend on its thickness. So its figures are unreliable, and none is given as a value."], "on_the_method": {"known_error": "None applies, since it gives no value."}}, "run_times": {"this_property": ["The learned potential PET-OMat, first guess at the structure, which DFT may not use (24 atoms): 14 s on 4 vCPUs (AMD EPYC).", "The learned potential PET-OMat, screening and relaxations of candidate slabs, 6 runs: from 13 s (at most 128 atoms) to 8.7 min (at most 128 atoms, 1 face) on 16 vCPUs, summing to 24 min.", "r²SCAN single point, 22 runs: from 14 s (48 atoms, 8 k-points, cell with vacuum) to 13 min (216 atoms, 24 k-points, cell with vacuum) on 16 vCPUs, summing to 52 min.", "r²SCAN single point (24 atoms, 54 k-points): 35 s on 4 vCPUs (AMD EPYC).", "r²SCAN relaxation in a fixed cell, 6 runs (cell with vacuum): from 41 s (48 atoms, 10 k-points, 10 steps) to 3.3 min (144 atoms, 6 k-points, 9 steps) on 16 vCPUs (AMD EPYC), summing to 11 min.", "r²SCAN single point with band energies, 3 runs (cell with vacuum): from 1.7 min (72 atoms, 18 k-points, bands at 26 k-points) to 4.2 min (144 atoms, 9 k-points, bands at 20 k-points) on 16 vCPUs (AMD EPYC), summing to 9.6 min.", "r²SCAN single point with band energies, 2 runs (24 atoms, 36 k-points, bands at 1 k-point): 19 to 21 s each on 4 vCPUs (AMD EPYC).", "HSE06 single point with band energies (24 atoms, 36 k-points, bands at 2 k-points): 38 s on 16 vCPUs (AMD EPYC).", "HSE06 single point, 3 runs (cell with vacuum): from 2.2 min (48 atoms, 8 k-points) to 3.2 min (96 atoms, 4 k-points) on 16 vCPUs, summing to 8.6 min.", "Together these used 28 vCPU-hours.", "These runs were for 5 cuts of its faces together."]}}